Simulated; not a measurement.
{"series": "Adsorption of Mo(NMe2)4 on Si(100)", "what_changes": "how the surface is ended", "about": "These values are gathered from the members' own records, and the series may have further members that aren't given here. A pair of members is compared in the methods that have both. The methods disagree on it if two put it in opposite orders, each by more than any stated margin, and it's otherwise too close to tell if one is within that margin. Signs are counted likewise. A percentage is null where the mean size is within the margin. Agreement between methods doesn't show that they're right.", "quantities": [{"quantity": "adsorption energy, in eV", "methods_and_checks": ["Plane-wave PAW DFT, with one adsorbate in a periodic slab's cell. A learned potential proposed the poses, r²SCAN+rVV10 relaxed the best, and the other functionals took its lowest structure, which they relaxed again on metals and left as it was elsewhere, so another form may be lower in them. Each value is for the lowest structure found in which the adsorbate stays whole, counted from the clean slab and the free adsorbate, and is negative for binding. A member that reacted in every start, or in effect in its lowest structure, is missing. Reactions weren't searched for and no barrier was calculated, so a member with no remark on a lower product may be only metastable too. Members can also differ in their cell, as each one's coverage shows, and unlike surfaces in their slab's thickness and in how fully they're ended."], "members": [{"member": "Si(100)-(2×1), with one Cl on each dimer atom", "note": "0.8 per nm²; no bond to the surface; its class is unchecked against measurements; its own record has a doubt", "r²SCAN+rVV10": -1.09, "rev-vdW-DF2": -1.02, "RPBE-D3": -1.01, "HSE06-D3": -0.87}, {"member": "Si(100)-(2×1), with one H on each dimer atom", "note": "0.8 per nm²; no bond to the surface; its class is unchecked against measurements; its own record has a doubt", "r²SCAN+rVV10": -0.71, "rev-vdW-DF2": -0.7, "RPBE-D3": -0.69, "HSE06-D3": -0.85}, {"member": "Si(100)-(2×1), with one OH and one H on each dimer, and every OH on the same side of the row", "note": "0.8 per nm²; hydrogen-bonded; counted from a metastable form of the clean slab; its class is unchecked against measurements; its own record has a doubt", "r²SCAN+rVV10": -0.87, "rev-vdW-DF2": -0.84, "RPBE-D3": -0.81, "HSE06-D3": -0.95}], "agreement": {"margin": 0.05, "all methods": {"on_each_member's_sign": {"agree": 3, "disagree": 0}, "on_each_pair's_order": {"agree": 1, "disagree": 1, "too_close_to_tell": 1}}, "rev-vdW-DF2 against r²SCAN+rVV10": {"on_each_member's_sign": {"agree": 3, "disagree": 0}, "on_each_pair's_order": {"agree": 3, "disagree": 0}, "mean_difference": 0.0367, "mean_absolute_difference_as_percent_of_the_mean_size": 4.1, "mean_absolute_difference_in_changes_between_members_as_percent_of_their_mean_size": 15.8}, "RPBE-D3 against r²SCAN+rVV10": {"on_each_member's_sign": {"agree": 3, "disagree": 0}, "on_each_pair's_order": {"agree": 3, "disagree": 0}, "mean_difference": 0.0533, "mean_absolute_difference_as_percent_of_the_mean_size": 6.0, "mean_absolute_difference_in_changes_between_members_as_percent_of_their_mean_size": 15.8}, "HSE06-D3 against r²SCAN+rVV10": {"on_each_member's_sign": {"agree": 3, "disagree": 0}, "on_each_pair's_order": {"agree": 1, "disagree": 1, "too_close_to_tell": 1}, "mean_difference": 0.0, "mean_absolute_difference_as_percent_of_the_mean_size": 16.5, "mean_absolute_difference_in_changes_between_members_as_percent_of_their_mean_size": 94.7}}}]}